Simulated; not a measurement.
{"material": "amorphous Mg₅₀Si₅₀ oxynitride with 36% N", "family": "silicate, aluminate and oxynitride glasses", "design": {"Al": 0, "Mg": 50, "Sr": 0, "La": 0, "Y": 0, "Sc": 0, "Ta": 0, "Ti": 0, "nitrogen": 36}, "nominal_atomic_percent": {"Mg": 22.02, "Si": 22.02, "O": 35.82, "N": 20.15}, "method": "One small cell of this glass, which a learned potential quenched from the melt. r²SCAN in the DFT code relaxed the atoms without spin, in a cell whose volume the potential had set, and HSE06 was run on the result. A gap lies between a cell's highest filled and lowest empty levels at Γ, so tail and defect states count. The formation energy is from the elements' crystals and O₂ and N₂ molecules, with no correction. The quench is many orders of magnitude faster than any real melt's, and the glass has no hydrogen or pores, so a deposited film may be denser or lighter. This composition may crystallise, unmix or lose nitrogen when it is really melted.", "check_against_measurements": "None of these values has been checked against measurements.", "atoms_in_the_cell": {"Mg": 18, "N": 16, "O": 28, "Si": 17}, "shows_crystalline_order": false, "formation_energy_ev_per_atom": -2.212, "r2scan_gap_ev": 3.095, "hse06_gap_ev": 3.952, "relaxation": {"converged": true, "steps": 5, "energy_change_ev": -0.111, "largest_force_left_ev_per_angstrom": 0.048}, "structure_from_the_learned_potential": {"cubic_cell_side_angstrom": 9.778, "positions_angstrom": {"Mg": [[9.132, 1.428, 7.454], [3.787, 3.251, 2.891], [6.39, 9.32, 8.019], [8.395, 5.774, 1.208], [2.581, 1.786, 5.362], [6.857, 8.207, 2.962], [5.246, 1.357, 0.763], [5.653, 6.308, 0.306], [2.409, 0.423, 2.38], [4.435, 9.628, 4.476], [3.063, 0.493, 8.668], [2.526, 7.252, 4.038], [1.93, 7.463, 9.19], [8.255, 4.558, 7.619], [7.846, 2.949, 2.895], [8.759, 6.059, 4.669], [1.677, 3.975, 7.41], [0.751, 3.561, 1.927]], "N": [[1.043, 6.001, 4.986], [7.155, 0.98, 6.711], [2.606, 5.062, 2.956], [0.692, 1.084, 5.576], [3.562, 6.791, 0.765], [8.826, 6.416, 6.773], [3.974, 7.696, 5.498], [0.834, 6.724, 1.328], [9.58, 3.314, 6.704], [2.845, 3.835, 5.549], [6.318, 7.553, 7.186], [1.064, 8.797, 3.467], [8.295, 8.709, 8.612], [0.557, 3.414, 3.9], [7.138, 3.101, 8.58], [1.297, 8.3, 6.253]], "O": [[3.439, 0.356, 6.305], [6.183, 6.673, 4.421], [7.563, 6.083, 9.169], [7.671, 4.578, 3.967], [5.296, 1.098, 8.583], [6.987, 1.939, 1.408], [5.194, 2.84, 6.504], [8.992, 1.362, 9.493], [2.579, 2.517, 8.565], [8.213, 1.871, 4.454], [1.866, 2.092, 1.372], [5.837, 8.166, 1.235], [6.346, 9.742, 4.144], [8.618, 9.055, 5.076], [1.551, 5.983, 7.795], [8.551, 7.114, 2.913], [9.092, 9.109, 1.454], [5.068, 5.364, 6.414], [6.333, 5.471, 1.976], [2.007, 4.482, 0.462], [3.741, 9.753, 0.802], [3.32, 8.373, 8.143], [8.745, 3.714, 1.094], [5.129, 4.156, 4.109], [1.153, 9.358, 9.341], [4.231, 3.03, 0.965], [3.524, 1.456, 3.671], [3.789, 8.451, 2.95]], "Si": [[9.348, 9.474, 9.652], [0.743, 6.651, 6.536], [2.743, 2.993, 0.321], [6.274, 5.246, 3.561], [0.491, 9.276, 5.039], [4.51, 4.05, 5.699], [0.111, 7.937, 2.322], [2.316, 5.837, 1.462], [3.007, 8.562, 6.582], [9.658, 2.547, 5.189], [7.834, 7.22, 7.92], [4.2, 8.262, 1.388], [7.505, 0.509, 5.141], [6.186, 2.099, 7.573], [1.726, 4.586, 4.386], [5.38, 6.913, 5.976], [7.905, 2.553, 0.2]]}}, "structure_relaxed_by_dft": {"cubic_cell_side_angstrom": 9.778, "positions_angstrom": {"Mg": [[9.159, 1.39, 7.454], [3.796, 3.246, 2.895], [6.389, 9.343, 7.994], [8.425, 5.795, 1.182], [2.599, 1.776, 5.354], [6.864, 8.21, 2.967], [5.242, 1.363, 0.757], [5.674, 6.316, 0.3], [2.384, 0.434, 2.379], [4.43, 9.622, 4.472], [3.031, 0.483, 8.684], [2.524, 7.246, 4.073], [1.949, 7.465, 9.145], [8.255, 4.553, 7.607], [7.922, 2.952, 2.91], [8.741, 6.077, 4.686], [1.668, 3.979, 7.387], [0.774, 3.581, 1.925]], "N": [[1.026, 5.982, 4.981], [7.16, 1.003, 6.715], [2.578, 5.025, 2.935], [0.701, 1.085, 5.619], [3.565, 6.793, 0.751], [8.837, 6.424, 6.778], [3.966, 7.676, 5.514], [0.824, 6.723, 1.33], [9.564, 3.311, 6.708], [2.833, 3.832, 5.534], [6.323, 7.56, 7.182], [1.056, 8.781, 3.492], [8.314, 8.739, 8.587], [0.546, 3.39, 3.889], [7.114, 3.131, 8.599], [1.309, 8.285, 6.279]], "O": [[3.437, 0.334, 6.279], [6.184, 6.667, 4.421], [7.563, 6.117, 9.164], [7.678, 4.578, 3.976], [5.299, 1.106, 8.582], [6.986, 1.959, 1.422], [5.177, 2.832, 6.5], [8.982, 1.373, 9.505], [2.572, 2.505, 8.555], [8.228, 1.847, 4.454], [1.84, 2.093, 1.346], [5.823, 8.17, 1.246], [6.351, 9.735, 4.143], [8.615, 9.051, 5.093], [1.587, 5.981, 7.77], [8.539, 7.104, 2.911], [9.083, 9.088, 1.455], [5.094, 5.355, 6.428], [6.326, 5.463, 1.974], [2.006, 4.489, 0.425], [3.742, 9.758, 0.821], [3.35, 8.39, 8.15], [8.755, 3.725, 1.092], [5.126, 4.171, 4.107], [1.148, 9.367, 9.339], [4.208, 3.017, 0.955], [3.531, 1.449, 3.646], [3.76, 8.442, 2.959]], "Si": [[9.345, 9.48, 9.661], [0.752, 6.639, 6.531], [2.726, 2.986, 0.303], [6.279, 5.246, 3.562], [0.496, 9.275, 5.075], [4.494, 4.057, 5.699], [0.109, 7.932, 2.345], [2.314, 5.835, 1.452], [3.015, 8.558, 6.595], [9.661, 2.537, 5.203], [7.848, 7.251, 7.905], [4.19, 8.261, 1.41], [7.504, 0.504, 5.151], [6.186, 2.115, 7.582], [1.706, 4.576, 4.373], [5.379, 6.916, 5.984], [7.895, 2.571, 0.201]]}}, "run_times": ["a learned potential's quench at 7 K/ps in LAMMPS, 4 melts to a run, 4 runs (400 to 404 atoms): 5,325 to 5,374 s each on 4 vCPUs (AMD EPYC, Intel Xeon).", "a learned potential's quench of 6 small cells in LAMMPS (80 atoms): 237 s on 4 vCPUs (Intel Xeon).", "r²SCAN relaxation, 6 runs (79 to 80 atoms): 25 to 41 s each on 16 vCPUs (AMD EPYC, Intel Xeon).", "r²SCAN single point, 6 runs (79 to 80 atoms): 6 to 15 s each on 16 vCPUs (AMD EPYC, Intel Xeon).", "HSE06 single point, 6 runs (79 to 80 atoms): 14 to 33 s each on 16 vCPUs (AMD EPYC, Intel Xeon)."]}